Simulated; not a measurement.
{"formula": "Na7O2At3", "space_group": "I4/mmm", "property": "band gap", "method": {"name": "HSE06, without phonons or spin–orbit coupling, but for the values that name the coupling", "program": "dft", "known_error": "We have no test against measurement on compounds of Po or At, and in our tests on 56 of Tl, Pb or Bi, HSE06 without spin–orbit coupling missed the measured gap by 0.5 eV on average, and was usually too wide."}, "notes": ["The change that spin–orbit coupling makes to the gap is from HSE06 made self-consistent with it.", "In our tests on 16 gaps under 4 eV, HSE06 with the coupling was 0.2 eV narrower than measured on average, and it can be 1 eV narrower in an ionic crystal.", "The remaining notes are on the crystal's structure and ground state.", "Nearly all the compounds of At from which the hull is built are copies of like elements' compounds, so a missing competing phase is likelier than usual.", "Spin–orbit coupling, left out unless a result names it, is strong in At. In our r²SCAN tests it raised four astatides' formation energies by 0.2 eV per At atom, lowered KAtF₄'s by as much, and narrowed the astatides' gaps by up to 0.9 eV."], "structure": {"cell": {"a": 4.719, "c": 25.92}, "sites": [["Na", "2a", 0, 0, 0], ["Na", "4e", 0, 0, 0.178], ["Na", "8g", 0, 0.5, 0.0921], ["O", "4e", 0, 0, 0.0907], ["At", "2b", 0, 0, 0.5], ["At", "4e", 0, 0, 0.3111]], "relaxed_in": "r²SCAN", "starting_structure": "a guess, made by putting other elements into another crystal's structure, with its cell estimated from like compounds, by learned potentials and a fit to DFT's volumes"}, "values": {"band_gap_eV": 2.82, "gap_type": "direct", "valence_top_at": "Γ", "conduction_bottom_at": "Γ", "least_direct_gap_eV": 2.82, "band_gap_with_spin_orbit_eV": 2.53, "least_direct_gap_with_spin_orbit_eV": 2.53}, "ground_state": {"method": "r²SCAN", "program": "dft", "energy_above_hull_meV_per_atom": 4, "band_gap_eV": 2.25, "band_gap_with_spin_orbit_eV": 2.1, "magnetic_order": "none"}, "run_times": {"this_property": ["HSE06 single point with band energies (12 atoms, 49 k-points, bands at 4 k-points): 15 s on 16 vCPUs (AMD EPYC).", "HSE06 single point (12 atoms, 25 k-points): 7 s on 16 vCPUs (AMD EPYC).", "HSE06+SOC single point (12 atoms, 25 k-points): 2.3 min on 16 vCPUs (Intel Xeon).", "Together these used 42 vCPU-minutes."]}}